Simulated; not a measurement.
{"material": "I-42d CuBS₂(110) on P6₃/mmc WS₂(0001)", "family": "junctions of semiconductors and insulators", "design": {"substrate": "WS2", "film": "CuBS2", "fit": 1}, "method": "One abrupt interface between two stoichiometric slabs in vacuum, at 0 K, with the film strained to the substrate. Indices are on the axes of each space group's standard setting. Each crystal was relaxed beforehand in r²SCAN+rVV10 in VASP. The learned potential PET-MAD ranked its faces and endings, and with D3 chose the arrangement, and but for magnetic metals and some other magnets set the film's thinning and inner displacements and each slab's far face, which DFT holds as they are. r²SCAN+rVV10 in our DFT code (PAW, 480 eV, dipole correction) relaxed up to 6 Å on each side of the interface, and the same atoms of each slab alone, for up to three pairs of endings. The values are those of the pair with the highest work of separation less the cost of its two cuts, which is the potential's less what the bare slabs gain in DFT. Band edges are those of the unstrained bulk crystals in HSE06, plus any spin–orbit shift from r²SCAN in VASP, lined up by the atoms' potentials in each slab's middle, and followed to the interface along any field there.", "check_against_measurements": {"summary": "The valence offsets were compared with published measurements on 103 pairs, whatever face was measured, and the conduction offsets on 40, many of them derived from measured gaps. They were 0.91 and 0.93 eV off (root mean square). Half of the valence offsets were within 0.38 eV, but 19 missed by over 1 eV, and the worst by 3.9 eV. Sorted afterwards, those with a face that is said to be made neutral by a partly filled plane, or with a warning of a field, did no better than predicting no change, and those with a gap of over 6 eV were about 1.2 eV off. The work and the dipole are unchecked. About a fifth of the library was added after this comparison: most of its magnets, ordered alloys and semimetals, every crystal of over 24 atoms, and those with Pr, Nd or a noble gas.", "properties": {"valence offset": {"bar": "missed, with a mean error in a change of 0.92 eV, against a bar of 0.35 and 1.76 for predicting no change", "least_change_taken_as_resolved": "0.95 eV"}, "conduction offset": {"bar": "missed, with a mean error in a change of 0.70 eV, against a bar of 0.35 and 1.42 for predicting no change", "least_change_taken_as_resolved": "0.95 eV"}}}, "known_limit": "Our DFT code often warns that a k-mesh, which is shifted off Γ, lacks the crystal's symmetry. For 107 bulk crystals with that warning, the HSE06 gaps were within 0.1 eV of VASP's. Its effect on the slabs is untested.", "warnings": ["Nothing tests how far the two crystals would react in time, or whether this interface could be grown. Other faces, endings or oxygen contents can give very different values."], "substrate": {"formula": "WS2", "space_group": "P6_3/mmc", "lattice_lengths_A": [3.167, 3.167, 12.419], "face": "(0001)", "cells_in_the_ending": 1, "outer_planes_before_relaxing": "S, W at 1.6 Å", "on_the_relaxed_bare_face": "each element's outermost atom lies at a depth of 0.0 Å for S and 1.6 Å for W", "hse06_gap_eV": 1.5, "r2scan_rvv10_gap_without_spin_orbit_coupling_eV": 1.11, "spin_orbit_coupling_included": true, "bare_ionisation_energy_eV": 5.46, "bare_electron_affinity_eV": 3.95}, "film": {"formula": "CuBS2", "space_group": "I-42d", "lattice_lengths_A": [4.974, 4.974, 9.012], "face": "(110)", "cells_in_the_ending": 1, "outer_planes_before_relaxing": "CuBS, S at 0.4 Å, CuBS at 1.9 Å, S at 2.1 Å", "on_the_relaxed_bare_face": "each element's outermost atom lies at a depth of 0.0 Å for S, 0.9 Å for Cu and 1.0 Å for B", "note": "The lattice lengths are the unstrained crystal's, and the bare levels the strained film's.", "hse06_gap_eV": 2.74, "r2scan_rvv10_gap_without_spin_orbit_coupling_eV": 1.91, "spin_orbit_coupling_included": true, "bare_ionisation_energy_eV": 5.95, "bare_electron_affinity_eV": 3.21}, "fit": "2 cells of CuBS₂(110) on 7 of WS₂(0001), with [1-11] along [1-100], in 60.8 Å² and 172 atoms; the film is strained by +0.0% and −4.1% in the plane and +1.5% along its normal", "values": {"valence_offset_eV": -0.59, "conduction_offset_eV": 0.64, "work_of_separation_J_per_m2": 0.27, "shortest_distance_across_A": 3.25, "interface_dipole_eV": -0.1, "alignment": "straddling (type I), with the lower conduction edge in WS₂ and the higher valence edge in WS₂"}, "standard_errors": {}, "definitions": {"valence_offset_eV": "The film's valence edge less the substrate's.", "conduction_offset_eV": "The film's conduction edge less the substrate's.", "work_of_separation_J_per_m2": "The energy to part the interface into two relaxed slabs, with the film still strained.", "shortest_distance_across_A": "The shortest distance between an atom of the substrate and one of the film.", "interface_dipole_eV": "How far joining raises the film's levels against the substrate's, from where a common vacuum level puts them."}, "search": ["the learned potential PET-MAD, with D3's dispersion, relaxed 32 placings, and has a work of separation of 0.32 J/m² for this one", "WS₂ ends, before relaxing and in one cell of its face, in S, W at 1.6 Å", "CuBS₂ ends, before relaxing and in one cell of its face, in CuBS, S at 0.4 Å, CuBS at 1.9 Å, S at 2.1 Å"], "other_endings": [], "bonding": "shortest distance across 3.25 Å (S–S, the film's atom first); contacts within 1.17 times their covalent radii and 0.7 Å of both atoms' shortest: none", "structure": {"cell_A": [[0.0, 5.486, 0.0], [-11.086, -2.743, 0.0], [0.0, 0.0, 57.6]], "symbols": "S W S S W S S W S S W S S W S S W S S W S S W S S W S S W S S W S S W S S W S S W S S W S S W S S W S S W S S W S S W S S W S S W S S W S S W S S W S S W S S W S S W S S Cu B S S Cu B S S Cu B S S Cu B S S Cu B S S Cu B S S Cu B S S Cu B S S Cu B S S Cu B S S Cu B S S Cu B S S Cu B S S Cu B S S Cu B S S Cu B S S Cu B S S Cu B S S Cu B S S Cu B S S Cu B S S Cu B S", "substrate_atoms": 84, "positions_from_the_learned_potential_A": [[-7.92, 0.91, 7.08], [-9.5, 1.83, 8.64], [-7.92, 0.91, 10.21], [-9.5, 1.83, 13.26], [-7.92, 0.91, 14.82], [-9.5, 1.83, 16.38], [-7.92, 0.91, 19.47], [-9.5, 1.83, 21.03], [-7.92, 0.91, 22.59], [-9.51, 1.84, 25.63], [-7.93, 0.92, 27.2], [-9.51, 1.85, 28.75], [-4.75, 0.91, 7.08], [-6.34, 1.83, 8.64], [-4.75, 0.91, 10.21], [-6.33, 1.83, 13.26], [-4.75, 0.91, 14.82], [-6.33, 1.83, 16.38], [-4.75, 0.91, 19.47], [-6.33, 1.83, 21.03], [-4.75, 0.91, 22.59], [-6.34, 1.83, 25.64], [-4.76, 0.92, 27.21], [-6.35, 1.83, 28.77], [-6.33, 3.66, 7.08], [-7.92, -0.92, 8.64], [-6.33, 3.66, 10.21], [-7.92, -0.91, 13.26], [-6.33, 3.66, 14.82], [-7.92, -0.91, 16.38], [-6.33, 3.66, 19.47], [-7.92, -0.91, 21.03], [-6.33, 3.66, 22.59], [-7.92, -0.91, 25.63], [-6.35, 3.66, 27.19], [-7.92, -0.91, 28.76], [-1.58, 0.91, 7.08], [-3.17, 1.83, 8.64], [-1.58, 0.91, 10.21], [-3.17, 1.83, 13.26], [-1.58, 0.91, 14.82], [-3.17, 1.83, 16.38], [-1.58, 0.91, 19.47], [-3.17, 1.83, 21.03], [-1.58, 0.91, 22.59], [-3.17, 1.84, 25.65], [-1.59, 0.92, 27.22], [-3.18, 1.83, 28.79], [-3.17, 3.66, 7.08], [-4.75, -0.92, 8.64], [-3.17, 3.66, 10.21], [-4.75, -0.91, 13.26], [-3.17, 3.66, 14.82], [-4.75, -0.91, 16.38], [-3.17, 3.66, 19.47], [-4.75, -0.91, 21.03], [-3.17, 3.66, 22.59], [-4.75, -0.91, 25.64], [-3.18, 3.66, 27.22], [-4.78, -0.91, 28.76], [-9.5, -1.83, 7.08], [-0.0, 1.83, 8.64], [-9.5, -1.83, 10.21], [-0.0, 1.83, 13.26], [-9.5, -1.83, 14.82], [-0.0, 1.83, 16.38], [-9.5, -1.83, 19.47], [-0.0, 1.83, 21.03], [-9.5, -1.83, 22.59], [-0.02, 1.84, 25.64], [-9.51, -1.82, 27.19], [-11.08, -0.9, 28.77], [-11.08, 0.91, 7.08], [-1.58, 4.57, 8.64], [-11.09, 0.91, 10.21], [-1.58, 4.57, 13.26], [-0.0, 3.66, 14.82], [-1.58, 4.57, 16.38], [-0.0, 3.66, 19.47], [-1.58, 4.57, 21.03], [-0.0, 3.66, 22.59], [-1.6, 4.58, 25.65], [-0.01, 3.67, 27.2], [-1.58, 4.58, 28.78], [-9.19, 0.24, 50.52], [-7.24, 0.79, 49.69], [-9.9, -1.04, 49.52], [-6.21, 2.77, 49.83], [-9.02, 3.23, 48.4], [-9.76, 1.04, 48.45], [-7.08, 3.36, 48.21], [-6.46, -0.34, 47.98], [-6.5, 2.41, 46.61], [-9.83, -1.5, 46.43], [-7.02, 0.6, 46.41], [-8.95, 0.54, 46.25], [-6.17, -0.16, 44.85], [-7.04, 3.3, 44.6], [-9.79, 1.28, 44.65], [-9.25, 3.09, 44.46], [-9.25, 0.35, 43.04], [-7.04, 0.56, 42.9], [-9.79, -1.46, 42.85], [-6.17, 2.59, 42.65], [-8.94, 3.27, 41.28], [-9.81, 1.24, 41.03], [-7.02, 3.34, 41.08], [-6.48, -0.34, 40.89], [-6.48, 2.41, 39.47], [-9.81, -1.5, 39.33], [-7.02, 0.59, 39.28], [-8.94, 0.53, 39.08], [-6.17, -0.16, 37.71], [-7.04, 3.3, 37.46], [-9.79, 1.28, 37.51], [-9.25, 3.09, 37.32], [-9.27, 0.36, 35.88], [-7.04, 0.56, 35.79], [-9.8, -1.47, 35.73], [-6.18, 2.6, 35.51], [-8.95, 3.25, 34.18], [-4.11, -0.18, 33.64], [-7.04, 3.38, 33.94], [-6.43, -0.3, 33.75], [-6.67, 2.46, 32.28], [-10.02, -1.33, 32.47], [-7.43, 0.76, 32.59], [-8.9, 0.38, 31.67], [-3.64, 4.36, 50.52], [-1.7, 4.91, 49.69], [-4.36, 3.07, 49.52], [-0.67, 1.4, 49.83], [-3.47, 1.86, 48.4], [-4.22, -0.33, 48.45], [-1.54, 1.99, 48.21], [-0.92, 3.77, 47.98], [-0.96, 1.04, 46.61], [-4.29, 2.62, 46.43], [-1.47, 4.71, 46.41], [-3.41, -0.83, 46.25], [-0.63, 3.96, 44.85], [-1.5, 1.93, 44.6], [-4.25, -0.09, 44.65], [-3.71, 1.72, 44.46], [-3.71, 4.46, 43.04], [-1.5, 4.67, 42.9], [-4.25, 2.65, 42.85], [-0.63, 1.21, 42.65], [-3.4, 1.9, 41.28], [-4.27, -0.13, 41.03], [-1.48, 1.96, 41.08], [-0.94, 3.78, 40.89], [-0.94, 1.04, 39.47], [-4.27, 2.61, 39.33], [-1.48, 4.71, 39.28], [-3.4, 4.64, 39.08], [-0.63, 3.96, 37.71], [-1.5, 1.93, 37.46], [-4.25, -0.09, 37.51], [-3.71, 1.72, 37.32], [-3.72, 4.47, 35.88], [-1.5, 4.68, 35.79], [-4.26, 2.65, 35.73], [-0.64, 1.23, 35.51], [-3.41, 1.89, 34.18], [-9.65, 1.19, 33.64], [-1.5, 2.01, 33.94], [-0.89, 3.81, 33.76], [-1.13, 1.09, 32.29], [-4.47, 2.79, 32.46], [-1.88, 4.87, 32.6], [-3.35, 4.51, 31.67]], "relaxed_positions_A": [[-7.92, 0.91, 7.08], [-9.5, 1.83, 8.64], [-7.92, 0.91, 10.21], [-9.5, 1.83, 13.26], [-7.92, 0.91, 14.82], [-9.5, 1.83, 16.38], [-7.92, 0.91, 19.47], [-9.5, 1.83, 21.03], [-7.92, 0.91, 22.59], [-9.52, 1.84, 25.64], [-7.93, 0.92, 27.2], [-9.51, 1.85, 28.76], [-4.75, 0.91, 7.08], [-6.34, 1.83, 8.64], [-4.75, 0.91, 10.21], [-6.33, 1.83, 13.26], [-4.75, 0.91, 14.82], [-6.33, 1.83, 16.38], [-4.75, 0.91, 19.47], [-6.33, 1.83, 21.03], [-4.75, 0.91, 22.59], [-6.34, 1.83, 25.64], [-4.76, 0.92, 27.22], [-6.35, 1.84, 28.77], [-6.33, 3.66, 7.08], [-7.92, -0.92, 8.64], [-6.33, 3.66, 10.21], [-7.92, -0.91, 13.26], [-6.33, 3.66, 14.82], [-7.92, -0.91, 16.38], [-6.33, 3.66, 19.47], [-7.92, -0.91, 21.03], [-6.33, 3.66, 22.59], [-7.93, -0.9, 25.64], [-6.35, 3.66, 27.2], [-7.93, -0.91, 28.76], [-1.58, 0.91, 7.08], [-3.17, 1.83, 8.64], [-1.58, 0.91, 10.21], [-3.17, 1.83, 13.26], [-1.58, 0.91, 14.82], [-3.17, 1.83, 16.38], [-1.58, 0.91, 19.47], [-3.17, 1.83, 21.03], [-1.58, 0.91, 22.59], [-3.18, 1.84, 25.66], [-1.6, 0.93, 27.22], [-3.18, 1.84, 28.79], [-3.17, 3.66, 7.08], [-4.75, -0.92, 8.64], [-3.17, 3.66, 10.21], [-4.75, -0.91, 13.26], [-3.17, 3.66, 14.82], [-4.75, -0.91, 16.38], [-3.17, 3.66, 19.47], [-4.75, -0.91, 21.03], [-3.17, 3.66, 22.59], [-4.76, -0.91, 25.65], [-3.18, 3.67, 27.23], [-4.78, -0.91, 28.77], [-9.5, -1.83, 7.08], [-0.0, 1.83, 8.64], [-9.5, -1.83, 10.21], [0.0, 1.83, 13.26], [-9.5, -1.83, 14.82], [0.0, 1.83, 16.38], [-9.5, -1.83, 19.47], [0.0, 1.83, 21.03], [-9.5, -1.83, 22.59], [-0.02, 1.84, 25.65], [-9.51, -1.81, 27.2], [-11.09, -0.9, 28.78], [-11.08, 0.91, 7.08], [-1.58, 4.57, 8.64], [-11.09, 0.91, 10.21], [-1.58, 4.57, 13.26], [0.0, 3.66, 14.82], [-1.58, 4.57, 16.38], [0.0, 3.66, 19.47], [-1.58, 4.57, 21.03], [0.0, 3.66, 22.59], [-1.6, 4.59, 25.66], [-0.01, 3.67, 27.21], [-1.58, 4.58, 28.78], [-9.19, 0.24, 50.55], [-7.24, 0.79, 49.73], [-9.9, -1.05, 49.56], [-6.21, 2.77, 49.86], [-9.02, 3.22, 48.44], [-9.76, 1.03, 48.48], [-7.08, 3.35, 48.25], [-6.46, -0.35, 48.01], [-6.5, 2.41, 46.64], [-9.83, -1.5, 46.47], [-7.01, 0.59, 46.44], [-8.95, 0.54, 46.29], [-6.17, -0.16, 44.88], [-7.04, 3.29, 44.64], [-9.79, 1.27, 44.68], [-9.25, 3.09, 44.49], [-9.25, 0.34, 43.08], [-7.04, 0.55, 42.93], [-9.79, -1.47, 42.89], [-6.17, 2.58, 42.69], [-8.94, 3.27, 41.31], [-9.81, 1.24, 41.07], [-7.02, 3.33, 41.11], [-6.48, -0.34, 40.92], [-6.48, 2.4, 39.51], [-9.81, -1.51, 39.36], [-7.02, 0.59, 39.32], [-8.94, 0.52, 39.12], [-6.17, -0.16, 37.74], [-7.04, 3.29, 37.5], [-9.79, 1.27, 37.54], [-9.25, 3.09, 37.35], [-9.27, 0.35, 35.9], [-7.05, 0.56, 35.81], [-9.81, -1.47, 35.76], [-6.18, 2.59, 35.55], [-8.95, 3.25, 34.21], [-4.1, -0.19, 33.64], [-7.02, 3.38, 33.98], [-6.41, -0.31, 33.79], [-6.67, 2.46, 32.33], [-10.0, -1.34, 32.47], [-7.43, 0.76, 32.64], [-8.88, 0.37, 31.67], [-3.64, 4.35, 50.55], [-1.7, 4.9, 49.73], [-4.35, 3.07, 49.56], [-0.67, 1.4, 49.86], [-3.47, 1.85, 48.44], [-4.22, -0.34, 48.48], [-1.54, 1.98, 48.25], [-0.92, 3.77, 48.01], [-0.95, 1.03, 46.64], [-4.29, 2.61, 46.47], [-1.47, 4.71, 46.44], [-3.4, -0.84, 46.29], [-0.63, 3.95, 44.88], [-1.5, 1.92, 44.64], [-4.25, -0.1, 44.68], [-3.71, 1.72, 44.49], [-3.71, 4.46, 43.08], [-1.5, 4.67, 42.93], [-4.25, 2.65, 42.89], [-0.63, 1.21, 42.69], [-3.4, 1.89, 41.31], [-4.27, -0.14, 41.07], [-1.48, 1.96, 41.11], [-0.94, 3.77, 40.92], [-0.93, 1.03, 39.51], [-4.27, 2.61, 39.36], [-1.47, 4.7, 39.32], [-3.4, 4.64, 39.12], [-0.63, 3.95, 37.74], [-1.5, 1.92, 37.5], [-4.25, -0.1, 37.54], [-3.71, 1.72, 37.35], [-3.72, 4.47, 35.9], [-1.5, 4.67, 35.81], [-4.27, 2.64, 35.76], [-0.64, 1.22, 35.55], [-3.41, 1.89, 34.2], [-9.64, 1.18, 33.63], [-1.48, 2.01, 33.97], [-0.87, 3.81, 33.79], [-1.12, 1.09, 32.33], [-4.46, 2.79, 32.45], [-1.89, 4.87, 32.65], [-3.33, 4.51, 31.67]], "largest_force_eV_per_A": 0.024}, "run_times": ["structure search with the learned potential PET-MAD and D3 (172 atoms): 280 s on 16 vCPUs (Intel Xeon).", "r²SCAN+rVV10 potentials and edges of a bulk crystal in our DFT code, 2 runs (6 to 8 atoms): 5 to 7 s each on 16 vCPUs (AMD EPYC).", "HSE06 band edges of a bulk crystal in our DFT code, 2 runs (6 to 8 atoms): 9 to 10 s each on 16 vCPUs (AMD EPYC).", "r²SCAN+rVV10 relaxation of a slab in our DFT code, 3 runs (84 to 172 atoms): 52 to 486 s each on 16 vCPUs (AMD EPYC).", "r²SCAN+rVV10 single point of a slab in our DFT code, 3 runs (84 to 172 atoms): 28 to 319 s each on 16 vCPUs (AMD EPYC, Intel Xeon)."]}